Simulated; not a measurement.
{"material": "amorphous Al₃₆Si₃₆Mg₂₈ oxide", "family": "silicate, aluminate and oxynitride glasses", "design": {"Al": 36, "Mg": 28, "Sr": 0, "La": 0, "Y": 0, "Sc": 0, "Ta": 0, "Ti": 0, "nitrogen": 0}, "nominal_atomic_percent": {"Al": 14.17, "Si": 14.17, "Mg": 11.02, "O": 60.63}, "method": "One small cell of this glass, which a learned potential quenched from the melt. r²SCAN in the DFT code relaxed the atoms without spin, in a cell whose volume the potential had set, and HSE06 was run on the result. A gap lies between a cell's highest filled and lowest empty levels at Γ, so tail and defect states count. The formation energy is from the elements' crystals and O₂ and N₂ molecules, with no correction. The quench is many orders of magnitude faster than any real melt's, and the glass has no hydrogen or pores, so a deposited film may be denser or lighter. This composition may crystallise or unmix when it is really melted.", "check_against_measurements": "None of these values has been checked against measurements.", "atoms_in_the_cell": {"Al": 12, "Mg": 9, "O": 49, "Si": 11}, "shows_crystalline_order": false, "formation_energy_ev_per_atom": -2.984, "r2scan_gap_ev": 4.39, "hse06_gap_ev": 5.481, "relaxation": {"converged": true, "steps": 4, "energy_change_ev": -0.064, "largest_force_left_ev_per_angstrom": 0.033}, "structure_from_the_learned_potential": {"cubic_cell_side_angstrom": 10.07, "positions_angstrom": {"Al": [[8.192, 7.446, 5.449], [0.816, 8.648, 9.637], [8.915, 1.049, 2.246], [8.046, 7.101, 9.864], [0.853, 8.719, 5.803], [1.482, 1.143, 5.819], [5.81, 3.537, 1.447], [3.128, 8.088, 7.607], [6.381, 9.916, 5.239], [4.175, 5.065, 6.439], [2.793, 0.882, 8.703], [1.032, 1.953, 0.45]], "Mg": [[5.577, 0.148, 9.022], [4.429, 2.02, 6.425], [0.052, 6.62, 7.808], [7.204, 2.878, 6.672], [3.658, 9.334, 4.628], [1.741, 3.704, 6.85], [6.55, 4.766, 4.694], [3.254, 2.206, 3.163], [8.676, 9.65, 7.536]], "O": [[2.616, 4.983, 5.533], [0.995, 9.982, 4.47], [7.016, 2.695, 0.524], [7.088, 6.982, 6.771], [9.846, 7.364, 5.995], [9.324, 2.377, 3.259], [8.222, 3.758, 5.218], [5.443, 3.803, 6.171], [8.689, 5.639, 9.088], [2.596, 9.022, 2.782], [9.915, 9.681, 2.244], [2.987, 4.025, 3.112], [6.257, 1.262, 6.175], [2.252, 6.516, 3.206], [7.724, 6.442, 4.1], [0.476, 4.675, 4.006], [4.705, 4.087, 0.229], [0.398, 10.069, 6.833], [5.235, 8.731, 5.928], [7.313, 0.574, 2.35], [8.455, 3.023, 8.422], [1.251, 7.729, 0.979], [3.851, 7.425, 1.086], [5.237, 9.713, 1.059], [5.34, 9.971, 3.755], [9.187, 8.267, 9.058], [0.569, 2.631, 5.552], [6.016, 7.488, 2.419], [7.937, 9.188, 5.523], [3.796, 9.5, 8.445], [5.151, 6.126, 5.211], [2.68, 2.377, 9.839], [2.396, 1.768, 7.231], [9.271, 1.46, 0.528], [4.695, 1.919, 8.568], [2.558, 8.425, 5.968], [3.45, 4.187, 7.907], [1.618, 7.681, 8.369], [0.34, 3.578, 10.069], [8.239, 6.601, 1.444], [3.157, 1.231, 4.905], [5.069, 2.077, 2.275], [4.362, 6.759, 7.433], [7.484, 0.653, 8.79], [6.454, 4.804, 2.567], [6.341, 7.752, 9.834], [1.705, 1.379, 2.131], [1.358, 0.29, 9.632], [0.384, 4.703, 7.677]], "Si": [[7.163, 6.329, 2.573], [2.474, 7.537, 1.968], [9.634, 3.377, 4.473], [5.362, 8.021, 1.039], [2.096, 5.035, 3.937], [1.271, 10.029, 2.85], [8.023, 1.934, 9.634], [5.547, 7.207, 6.351], [9.536, 4.247, 8.913], [3.923, 3.268, 9.18], [5.747, 0.583, 2.351]]}}, "structure_relaxed_by_dft": {"cubic_cell_side_angstrom": 10.07, "positions_angstrom": {"Al": [[8.207, 7.454, 5.435], [0.816, 8.642, 9.64], [8.923, 1.053, 2.244], [8.053, 7.102, 9.873], [0.854, 8.731, 5.812], [1.493, 1.154, 5.812], [5.806, 3.539, 1.451], [3.133, 8.085, 7.616], [6.397, 9.915, 5.244], [4.169, 5.06, 6.443], [2.789, 0.908, 8.698], [1.038, 1.963, 0.46]], "Mg": [[5.566, 0.194, 9.018], [4.427, 2.005, 6.41], [0.059, 6.608, 7.797], [7.193, 2.879, 6.67], [3.654, 9.333, 4.627], [1.741, 3.704, 6.857], [6.532, 4.744, 4.682], [3.244, 2.196, 3.16], [8.691, 9.666, 7.54]], "O": [[2.608, 4.985, 5.532], [1.006, 9.986, 4.476], [6.999, 2.675, 0.528], [7.095, 6.983, 6.753], [9.853, 7.374, 5.996], [9.316, 2.378, 3.261], [8.224, 3.761, 5.222], [5.425, 3.785, 6.157], [8.69, 5.639, 9.089], [2.573, 9.006, 2.77], [9.901, 9.661, 2.256], [2.989, 4.014, 3.12], [6.263, 1.244, 6.203], [2.271, 6.502, 3.189], [7.701, 6.445, 4.098], [0.476, 4.679, 3.998], [4.703, 4.107, 0.244], [0.408, 0.011, 6.841], [5.244, 8.729, 5.925], [7.325, 0.552, 2.374], [8.455, 3.016, 8.434], [1.232, 7.686, 0.969], [3.839, 7.448, 1.054], [5.242, 9.717, 1.07], [5.346, 9.972, 3.764], [9.187, 8.264, 9.055], [0.584, 2.639, 5.537], [5.999, 7.465, 2.41], [7.957, 9.198, 5.508], [3.801, 9.523, 8.425], [5.14, 6.106, 5.215], [2.681, 2.384, 9.841], [2.403, 1.786, 7.221], [9.277, 1.455, 0.523], [4.687, 1.947, 8.566], [2.562, 8.425, 5.97], [3.441, 4.206, 7.922], [1.612, 7.694, 8.36], [0.348, 3.586, 0.006], [8.237, 6.583, 1.445], [3.172, 1.229, 4.9], [5.077, 2.074, 2.288], [4.371, 6.767, 7.429], [7.482, 0.65, 8.802], [6.462, 4.793, 2.575], [6.346, 7.761, 9.844], [1.695, 1.377, 2.151], [1.368, 0.287, 9.635], [0.366, 4.692, 7.663]], "Si": [[7.162, 6.319, 2.57], [2.462, 7.527, 1.95], [9.64, 3.384, 4.476], [5.356, 8.023, 1.038], [2.096, 5.026, 3.93], [1.253, 10.021, 2.854], [8.021, 1.932, 9.644], [5.549, 7.198, 6.336], [9.538, 4.248, 8.92], [3.923, 3.291, 9.192], [5.763, 0.585, 2.359]]}}, "run_times": ["a learned potential's quench at 7 K/ps in LAMMPS, 4 melts to a run, 4 runs (396 to 404 atoms): 3,325 to 3,440 s each on 4 vCPUs (AMD EPYC, Intel Xeon).", "a learned potential's quench of 6 small cells in LAMMPS (81 atoms): 162 s on 4 vCPUs (AMD EPYC).", "r²SCAN relaxation, 6 runs (76 to 84 atoms): 11 to 48 s each on 16 vCPUs (AMD EPYC, Intel Xeon).", "r²SCAN single point, 6 runs (76 to 84 atoms): 5 to 7 s each on 16 vCPUs (AMD EPYC, Intel Xeon).", "HSE06 single point, 6 runs (76 to 84 atoms): 14 to 32 s each on 16 vCPUs (AMD EPYC, Intel Xeon)."]}